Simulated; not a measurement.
{"formula": "K3IrO5", "space_group": "P3_121", "property": "Bader charges", "method": {"name": "r²SCAN, with Bader's analysis of the density", "program": "our DFT code", "known_error": "In our tests on over 100 crystals, our DFT code's and VASP's mean charges of an element differed by 0.01 e in the median, and by about 0.3 e at most, in perchlorates, where our DFT code's match a calculation with all the electrons."}, "notes": ["Sites are numbered by element in the order of the structure's list, and are given only where an element's atoms differ by 0.05 e or more.", "A Bader charge is not an oxidation state: in a salt it's usually smaller, and in an alloy it also counts how the atoms share the space.", "Our own script averages the atoms' charges, and gives any maximum of the density on a bond between two like atoms of a non-metal or metalloid to those atoms.", "The values leave out spin–orbit coupling.", "The remaining notes are on the crystal's structure and ground state.", "With spin–orbit coupling a gap in r²SCAN is usually too narrow, so it needn't be nearer the real one than the gap without.", "The magnetic orders were compared without spin–orbit coupling, which is strong on Ir, and can change which is lowest.", "r²SCAN can choose the wrong magnetic order, or give one to a crystal that really has none."], "caution": "The crystal's structure or ground state is in some doubt; see the notes after the results.", "structure": {"cell": {"a": 6.1, "c": 14.479}, "sites": [["K", "3a", 0.2815, 0, "1/3"], ["K", "6c", 0.0883, 0.3739, 0.9162], ["Ir", "3b", 0.3807, 0, "5/6"], ["O", "3b", 0.6767, 0, "5/6"], ["O", "6c", 0.1538, 0.8473, 0.9245], ["O", "6c", 0.2249, 0.6946, 0.7646]], "relaxed_in": "r²SCAN", "starting_structure": "a guess, made by putting other elements into another crystal's structure, and relaxing or resizing it with learned potentials"}, "values": {"mean_charges_e": {"K": 0.86, "Ir": 2.3, "O": -0.98}, "charges_of_unlike_sites_e": {"O1": -0.95, "O2": -0.94, "O3": -1.02}, "mean_basin_volumes_Å3": {"K": 19.5, "Ir": 12.5, "O": 16.9}}, "ground_state": {"method": "r²SCAN", "program": "our DFT code", "energy_above_hull_meV_per_atom": 0, "magnetic_order": "antiferromagnetic"}, "notes_on_the_results": {"notes": ["The remaining notes are on the crystal's structure and ground state.", "The ground state's band edges weren't searched for again with spin–orbit coupling, so its gap with that may be too wide.", "Without a U, the gap in r²SCAN of a compound with moments on an open d shell can be several times too narrow."]}, "run_times": {"this_property": ["Our DFT code, r²SCAN single point with Bader charges (54 atoms, 54 k-points, spin-polarised): 5.8 min on 16 vCPUs (Intel Xeon)."]}}